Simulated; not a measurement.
{"material": "amorphous Ge₂₆As₂₀Se₅₄", "family": "chalcogenide glasses", "design": {"Ge": 26, "As": 20, "Sb": 0, "Si": 0, "Ga": 0, "chalcogens": {"Se": 100}}, "nominal_atomic_percent": {"Ge": 26, "As": 20, "Se": 54.0}, "method": "One small cell of this glass, which a learned potential quenched from the melt. r²SCAN-D3 in the DFT code relaxed the atoms without spin, in a cell whose volume the potential had set, and HSE06 was run on the result. A gap lies between a cell's highest filled and lowest empty levels at Γ. The gap without tail states leaves about four orbitals per hundred atoms out of each band. The formation energy is from the elements' crystals, with no correction. The quench is many orders of magnitude faster than any real melt's, and the glass has no hydrogen or pores, so a deposited film may be denser or lighter. This composition may crystallise or unmix when it is really melted. In tests r²SCAN-D3 lowered the potential's resting cells by 20 to 75 meV/atom, so the potential's structures are approximate.", "check_against_measurements": "None of these values has been checked against measurements.", "atoms_in_the_cell": {"As": 16, "Ge": 21, "Se": 44}, "shows_crystalline_order": false, "formation_energy_ev_per_atom": -0.098, "r2scan_gap_ev": 0.962, "r2scan_gap_without_tail_states_ev": 1.577, "hse06_gap_ev": 1.378, "hse06_gap_without_tail_states_ev": 2.075, "relaxation": {"converged": true, "steps": 22, "energy_change_ev": -3.08, "largest_force_left_ev_per_angstrom": 0.045}, "structure_from_the_learned_potential": {"cubic_cell_side_angstrom": 13.431, "positions_angstrom": {"As": [[8.029, 3.038, 5.191], [7.331, 12.409, 0.524], [10.247, 13.342, 12.035], [11.514, 11.199, 11.883], [1.489, 6.098, 5.178], [3.78, 5.257, 5.72], [8.952, 7.065, 3.63], [1.76, 4.05, 6.515], [7.105, 0.924, 4.157], [10.689, 4.372, 10.132], [10.388, 10.165, 4.99], [10.361, 3.331, 4.281], [11.674, 11.562, 9.436], [3.112, 10.363, 8.523], [3.312, 3.703, 12.2], [3.641, 2.539, 9.023]], "Ge": [[9.614, 4.195, 7.907], [7.831, 5.636, 12.218], [6.942, 11.29, 6.309], [2.677, 12.704, 7.761], [0.115, 10.369, 1.529], [9.654, 6.673, 5.962], [10.834, 7.733, 11.947], [12.071, 0.512, 3.001], [0.868, 6.317, 0.571], [5.566, 8.377, 12.09], [5.513, 10.709, 9.125], [3.194, 8.543, 6.774], [8.595, 0.266, 2.245], [5.818, 6.594, 1.789], [1.986, 9.155, 12.217], [11.662, 4.618, 0.69], [1.604, 0.598, 5.142], [2.762, 8.706, 2.895], [9.594, 10.211, 8.606], [11.574, 2.157, 1.198], [5.029, 1.087, 1.002]], "Se": [[6.921, 9.237, 7.855], [10.835, 8.605, 6.876], [1.56, 2.86, 4.434], [3.799, 13.389, 5.784], [0.478, 13.397, 7.148], [1.512, 10.616, 10.413], [6.214, 4.774, 0.301], [3.417, 7.332, 11.731], [2.907, 1.649, 0.07], [2.657, 10.265, 0.886], [12.239, 1.126, 12.579], [9.564, 9.772, 11.948], [3.446, 6.493, 2.236], [8.529, 3.705, 10.99], [10.92, 6.786, 9.791], [6.99, 7.165, 10.625], [13.122, 8.392, 12.962], [12.687, 5.849, 2.397], [6.387, 12.727, 8.275], [5.189, 3.203, 10.755], [1.828, 3.48, 10.297], [4.426, 6.637, 7.564], [10.482, 12.233, 2.452], [8.326, 9.366, 4.055], [13.267, 4.773, 12.381], [9.2, 2.347, 1.286], [3.279, 0.296, 9.826], [11.286, 4.821, 6.156], [10.324, 0.102, 9.633], [0.473, 8.904, 3.464], [9.456, 11.812, 6.565], [5.651, 10.692, 11.481], [8.617, 2.109, 7.333], [0.8, 12.915, 3.166], [6.44, 8.677, 0.878], [6.63, 0.915, 12.688], [6.756, 6.135, 3.932], [4.137, 9.411, 4.733], [11.368, 1.336, 5.132], [5.618, 2.385, 2.92], [0.98, 7.709, 6.866], [9.747, 6.331, 0.178], [8.029, 5.933, 7.495], [5.245, 12.26, 1.727]]}}, "structure_relaxed_by_dft": {"cubic_cell_side_angstrom": 13.431, "positions_angstrom": {"As": [[7.816, 2.953, 5.002], [7.376, 12.424, 0.403], [10.176, 13.07, 12.141], [11.647, 11.089, 11.892], [1.349, 6.011, 5.51], [3.646, 5.168, 6.132], [9.166, 7.385, 3.46], [1.608, 3.924, 6.792], [7.039, 0.772, 4.082], [10.641, 4.337, 9.86], [10.502, 10.299, 5.175], [10.066, 3.467, 3.876], [11.806, 11.661, 9.439], [2.994, 10.291, 8.797], [3.247, 3.793, 12.051], [3.492, 2.324, 8.967]], "Ge": [[9.476, 4.191, 7.672], [7.858, 5.423, 12.134], [6.97, 11.417, 6.182], [2.589, 12.474, 7.688], [0.407, 10.199, 1.777], [9.634, 6.794, 5.836], [11.162, 7.517, 11.946], [12.092, 0.75, 2.766], [1.008, 6.225, 0.475], [5.825, 8.546, 11.954], [5.427, 10.73, 8.917], [3.149, 8.421, 7.204], [8.573, 0.223, 2.184], [5.874, 6.606, 1.657], [2.407, 9.617, 12.792], [11.709, 4.621, 0.478], [1.573, 0.585, 5.114], [2.819, 8.309, 3.361], [9.444, 10.735, 9.015], [11.42, 2.221, 0.867], [5.003, 1.075, 0.816]], "Se": [[6.671, 9.304, 7.525], [10.714, 8.589, 6.917], [1.483, 2.895, 4.616], [3.745, 13.272, 5.737], [0.368, 13.126, 6.958], [2.067, 11.745, 12.252], [6.111, 4.722, 0.165], [3.592, 7.796, 11.8], [2.884, 1.785, 0.058], [2.971, 10.09, 1.754], [11.981, 1.216, 12.232], [9.733, 9.589, 11.831], [3.64, 6.233, 2.376], [8.585, 3.514, 10.939], [10.405, 6.671, 9.707], [7.167, 7.112, 10.622], [0.296, 8.546, 13.11], [12.546, 5.938, 2.182], [6.21, 12.81, 8.143], [5.072, 3.161, 10.623], [1.706, 3.328, 10.249], [4.149, 6.434, 8.095], [10.606, 12.368, 2.246], [8.452, 9.612, 4.055], [13.152, 4.919, 12.113], [9.095, 2.428, 1.4], [3.089, 0.099, 9.774], [11.11, 4.858, 5.924], [9.955, 13.247, 9.691], [0.5, 8.505, 3.629], [9.536, 12.006, 6.585], [6.09, 10.764, 11.223], [8.627, 2.068, 7.082], [0.835, 13.228, 2.947], [6.584, 8.686, 0.793], [6.655, 0.905, 12.524], [7.053, 6.276, 3.704], [4.262, 8.925, 5.127], [11.191, 1.561, 4.795], [5.674, 2.31, 2.774], [0.906, 7.692, 7.124], [9.621, 6.09, 0.179], [7.868, 5.877, 7.127], [5.253, 12.27, 1.537]]}}, "run_times": ["a learned potential's quench at 0.5 K/ps in LAMMPS, 4 melts to a run, 4 runs (400 atoms): 5,241 to 9,499 s each on 4 vCPUs (AMD EPYC).", "a learned potential's quench of 6 small cells in LAMMPS (80 atoms): 340 s on 4 vCPUs (AMD EPYC).", "r²SCAN-D3 relaxation, 6 runs (79 to 81 atoms): 134 to 1,219 s each on 16 vCPUs (Intel Xeon).", "r²SCAN-D3 single point, 6 runs (79 to 81 atoms): 11 to 30 s each on 16 vCPUs (AMD EPYC, Intel Xeon).", "HSE06 single point, 6 runs (79 to 81 atoms): 43 to 70 s each on 16 vCPUs (Intel Xeon)."]}